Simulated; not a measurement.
{"material": "Ia-3 Sc₂O₃(100) on P6₃mc CdS(11-20)", "family": "junctions of semiconductors and insulators", "design": {"substrate": "CdS", "film": "Sc2O3", "fit": 1}, "method": "One abrupt interface between two stoichiometric slabs in vacuum, at 0 K, with the film strained to the substrate. Indices are on the axes of each space group's standard setting. Each crystal was relaxed beforehand in r²SCAN+rVV10 in VASP. The learned potential PET-MAD ranked its faces and endings, and with D3 chose the arrangement, and but for magnetic metals and some other magnets set the film's thinning and inner displacements and each slab's far face, which DFT holds as they are. r²SCAN+rVV10 in our DFT code (PAW, 480 eV, dipole correction) relaxed up to 6 Å on each side of the interface, and the same atoms of each slab alone, for up to three pairs of endings. The values are those of the pair with the highest work of separation less the cost of its two cuts, which is the potential's less what the bare slabs gain in DFT. Band edges are those of the unstrained bulk crystals in HSE06, plus any spin–orbit shift from r²SCAN in VASP, lined up by the atoms' potentials in each slab's middle, and followed to the interface along any field there.", "check_against_measurements": {"summary": "The valence offsets were compared with published measurements on 103 pairs, whatever face was measured, and the conduction offsets on 40, many of them derived from measured gaps. They were 0.91 and 0.93 eV off (root mean square). Half of the valence offsets were within 0.38 eV, but 19 missed by over 1 eV, and the worst by 3.9 eV. Sorted afterwards, those with a face that is said to be made neutral by a partly filled plane, or with a warning of a field, did no better than predicting no change, and those with a gap of over 6 eV were about 1.2 eV off. The work and the dipole are unchecked. About a fifth of the library was added after this comparison: most of its magnets, ordered alloys and semimetals, every crystal of over 24 atoms, and those with Pr, Nd or a noble gas.", "properties": {"valence offset": {"bar": "missed, with a mean error in a change of 0.92 eV, against a bar of 0.35 and 1.76 for predicting no change", "least_change_taken_as_resolved": "0.95 eV"}, "conduction offset": {"bar": "missed, with a mean error in a change of 0.70 eV, against a bar of 0.35 and 1.42 for predicting no change", "least_change_taken_as_resolved": "0.95 eV"}}}, "warnings": ["Only those faces of Sc₂O₃ that have small cells were tried, so it may have one of lower energy.", "Nothing tests how far the two crystals would react in time, or whether this interface could be grown. Other faces, endings or oxygen contents can give very different values."], "caution": "Some of these results are doubtful; see the notes after them.", "substrate": {"formula": "CdS", "space_group": "P6_3mc", "lattice_lengths_A": [4.149, 4.149, 6.761], "face": "(11-20)", "cells_in_the_ending": 1, "outer_planes_before_relaxing": "Cd₂S₂, Cd₂S₂ at 2.1 Å", "on_the_relaxed_bare_face": "each element's outermost atom lies at a depth of 0.0 Å for S and 0.6 Å for Cd", "hse06_gap_eV": 2.19, "r2scan_rvv10_gap_without_spin_orbit_coupling_eV": 1.59, "spin_orbit_coupling_included": true, "bare_ionisation_energy_eV": 6.68, "bare_electron_affinity_eV": 4.49}, "film": {"formula": "Sc2O3", "space_group": "Ia-3", "lattice_lengths_A": [9.841, 9.841, 9.841], "face": "(100)", "cells_in_the_ending": 1, "outer_planes_before_relaxing": "O, Sc₂ at 1.2 Å, Sc₂ at 1.5 Å, O₇ at 2.3 Å (the cut goes through a plane of O₈, and leaves it partly filled, with O)", "on_the_relaxed_bare_face": "each element's outermost atom lies at a depth of 0.0 Å for O and 1.2 Å for Sc", "note": "The lattice lengths are the unstrained crystal's, and the bare levels the strained film's.", "hse06_gap_eV": 5.69, "r2scan_rvv10_gap_without_spin_orbit_coupling_eV": 4.42, "spin_orbit_coupling_included": false, "bare_ionisation_energy_eV": 6.31, "bare_electron_affinity_eV": 0.62}, "fit": "1 cell of Sc₂O₃(100) on 2 of CdS(11-20), with [001] along [1-101], in 97.2 Å² and 232 atoms; the film is strained by +3.3% and −2.9% in the plane and −0.1% along its normal", "values": {"valence_offset_eV": -0.89, "conduction_offset_eV": 2.6, "work_of_separation_J_per_m2": 1.02, "shortest_distance_across_A": 2.1, "interface_dipole_eV": -1.26, "alignment": "straddling (type I), with the lower conduction edge in CdS and the higher valence edge in CdS"}, "standard_errors": {}, "definitions": {"valence_offset_eV": "The film's valence edge less the substrate's.", "conduction_offset_eV": "The film's conduction edge less the substrate's.", "work_of_separation_J_per_m2": "The energy to part the interface into two relaxed slabs, with the film still strained.", "shortest_distance_across_A": "The shortest distance between an atom of the substrate and one of the film.", "interface_dipole_eV": "How far joining raises the film's levels against the substrate's, from where a common vacuum level puts them."}, "search": ["the learned potential PET-MAD, with D3's dispersion, relaxed 30 placings of 2 pairs of endings, and has a work of separation of 1.09 J/m² for this one", "CdS ends, before relaxing and in one cell of its face, in Cd₂S₂, Cd₂S₂ at 2.1 Å", "Sc₂O₃ ends, before relaxing and in one cell of its face, in O, Sc₂ at 1.2 Å, Sc₂ at 1.5 Å, O₇ at 2.3 Å (the cut goes through a plane of O₈, and leaves it partly filled, with O)"], "other_endings": ["in the same DFT with Sc₂O₃ ending in O₂, Sc₂ at 1.2 Å, Sc₂ at 1.5 Å, O₆ at 2.3 Å (the cut goes through a plane of O₈, and leaves it partly filled, with O₂), which ranks 0.11 J/m² behind: valence offset −1.93 eV, conduction offset +1.57 eV, dipole −0.56 eV and work of separation 0.79 J/m², with a bare ionisation energy of 8.04 eV for Sc₂O₃ and O–Cd nearest across (its joined cell's furthest atom, of O, moved 1.02 Å)"], "bonding": "shortest distance across 2.10 Å (O–Cd, the film's atom first); contacts within 1.17 times their covalent radii and 0.7 Å of both atoms' shortest: O–Cd 3.1 per nm² at 2.10–2.31 Å, Sc–S 5.1 per nm² at 2.70–3.18 Å, Sc–Cd 1.0 per nm² at 3.54 Å", "structure": {"cell_A": [[6.761, 7.187, 0.0], [-6.761, 7.187, 0.0], [0.0, 0.0, 53.76]], "symbols": "Cd Cd S S Cd Cd S S Cd Cd S S Cd Cd S S Cd Cd S S Cd Cd S S Cd Cd S S Cd Cd S S Cd Cd S S Cd Cd S S Cd Cd S S Cd Cd S S Cd Cd S S Cd Cd S S Cd Cd S S Cd Cd S S Cd Cd S S Cd Cd S S O Sc Sc Sc Sc O O O O O O O O O O O Sc Sc Sc Sc Sc Sc Sc Sc O O O O O O O O O O O O Sc Sc Sc Sc Sc Sc Sc Sc O O O O O O O O O O O O Sc Sc Sc Sc Sc Sc Sc Sc O O O O O O O O O O O O Sc Sc Sc Sc Sc Sc Sc Sc O O O O O O O O O O O O Sc Sc Sc Sc Sc Sc Sc Sc O O O O O O O O O O O O Sc Sc Sc Sc Sc Sc Sc Sc O O O O O O O O O O O O Sc Sc Sc Sc Sc Sc Sc Sc O O O O O O O O O O O Sc Sc Sc Sc O", "substrate_atoms": 72, "positions_from_the_learned_potential_A": [[-0.33, 4.38, 8.08], [-3.71, 9.99, 8.08], [4.12, 4.92, 7.46], [0.74, 2.27, 7.46], [-0.01, 1.17, 9.58], [3.37, 6.02, 9.58], [-2.57, 8.43, 9.68], [0.81, 5.95, 9.68], [-0.02, 4.77, 11.77], [-3.4, 9.6, 11.77], [4.19, 4.81, 11.7], [0.81, 2.37, 11.7], [0.0, 1.2, 13.8], [3.38, 5.99, 13.8], [-2.54, 8.38, 13.8], [0.84, 5.99, 13.8], [0.0, 4.79, 15.87], [-3.38, 9.58, 15.87], [4.22, 4.79, 15.87], [0.84, 2.4, 15.87], [0.0, 1.2, 17.95], [3.38, 5.99, 17.95], [-2.54, 8.38, 17.95], [0.84, 5.99, 17.95], [0.03, 4.78, 19.99], [-3.49, 9.55, 19.96], [4.12, 4.78, 20.06], [0.75, 2.37, 20.11], [-0.17, 1.1, 22.25], [3.37, 6.17, 22.1], [-2.54, 8.39, 22.05], [0.78, 5.97, 22.15], [-0.33, 4.33, 23.69], [-3.82, 9.99, 23.47], [4.2, 4.82, 24.12], [0.76, 2.27, 24.34], [-0.33, 11.57, 8.08], [3.05, 9.99, 8.08], [-2.64, 4.92, 7.46], [0.74, 9.46, 7.46], [-0.01, 8.35, 9.58], [-3.39, 6.02, 9.58], [4.19, 8.43, 9.68], [0.81, 13.13, 9.68], [-0.02, 11.95, 11.77], [3.36, 9.6, 11.77], [-2.57, 4.81, 11.7], [0.81, 9.56, 11.7], [0.0, 8.38, 13.8], [-3.38, 5.99, 13.8], [4.22, 8.38, 13.8], [0.84, 13.18, 13.8], [0.0, 11.98, 15.87], [3.38, 9.58, 15.87], [-2.54, 4.79, 15.87], [0.84, 9.58, 15.87], [0.0, 8.38, 17.95], [-3.38, 5.99, 17.95], [4.22, 8.38, 17.95], [0.84, 13.18, 17.95], [-0.13, 11.82, 19.82], [3.49, 9.49, 20.13], [-2.51, 4.75, 20.0], [0.89, 9.54, 20.01], [0.04, 8.41, 22.08], [-3.38, 5.99, 22.0], [4.08, 8.53, 22.38], [0.9, 13.28, 21.61], [-0.08, 11.94, 23.42], [2.77, 10.27, 25.34], [-2.64, 5.07, 24.27], [0.52, 9.65, 24.21], [0.76, 3.3, 46.3], [2.64, 6.83, 45.08], [-0.77, 3.44, 45.14], [2.22, 10.35, 44.8], [2.12, 2.97, 44.92], [4.21, 9.75, 44.69], [-4.51, 8.26, 44.28], [2.0, 5.23, 44.33], [0.36, 10.48, 44.26], [4.28, 6.7, 44.2], [-1.12, 5.06, 44.12], [-1.19, 7.99, 44.08], [-2.95, 10.43, 43.78], [-4.33, 4.78, 43.79], [0.51, 3.01, 43.63], [2.07, 8.39, 44.05], [0.51, 5.0, 42.83], [-2.77, 8.47, 43.12], [0.59, 11.89, 42.83], [4.04, 8.45, 42.93], [0.18, 8.71, 43.03], [0.93, 1.15, 42.79], [-2.59, 4.79, 42.79], [3.73, 5.02, 42.92], [-2.93, 6.57, 41.95], [-1.28, 11.99, 41.93], [0.68, 6.89, 41.97], [-0.96, 1.36, 41.96], [0.89, 10.39, 41.6], [3.67, 10.16, 41.72], [2.17, 4.6, 41.61], [-4.42, 8.83, 41.55], [3.74, 6.88, 41.57], [-1.29, 8.78, 41.48], [-0.99, 4.72, 41.4], [-5.96, 6.53, 41.72], [5.64, 6.68, 40.8], [-1.12, 6.8, 40.81], [-4.27, 6.98, 40.45], [-1.35, 2.86, 40.46], [2.05, 6.45, 40.46], [-0.9, 10.52, 40.45], [2.27, 3.13, 40.12], [2.27, 10.28, 40.09], [-2.58, 10.14, 39.37], [2.41, 8.26, 39.44], [-4.65, 5.17, 39.44], [0.33, 3.29, 39.37], [0.26, 6.6, 39.3], [-2.5, 6.83, 39.3], [-1.06, 12.44, 39.3], [5.58, 8.18, 39.3], [-2.73, 3.27, 38.92], [2.42, 4.99, 38.97], [0.49, 10.16, 38.92], [-4.66, 8.44, 38.97], [0.57, 12.11, 38.01], [3.95, 8.51, 38.01], [0.57, 4.92, 38.01], [-2.81, 8.51, 38.01], [0.34, 1.6, 37.98], [0.8, 8.24, 38.04], [4.18, 4.65, 37.98], [-3.04, 5.19, 38.04], [3.87, 6.57, 37.1], [-1.28, 4.85, 37.05], [-6.11, 6.86, 37.1], [-0.96, 8.58, 37.05], [0.88, 3.24, 36.72], [-3.12, 10.19, 36.72], [2.2, 11.78, 36.72], [2.33, 8.84, 36.72], [-3.05, 6.88, 36.65], [-1.27, 1.58, 36.58], [-0.97, 11.85, 36.58], [0.8, 6.55, 36.65], [-1.12, 6.72, 35.88], [5.64, 6.72, 35.93], [2.49, 6.99, 35.55], [-1.35, 10.04, 35.56], [-4.73, 6.44, 35.55], [-0.89, 3.39, 35.56], [2.26, 10.31, 35.23], [2.26, 3.12, 35.18], [-2.58, 2.95, 34.46], [-4.35, 8.26, 34.52], [2.11, 5.17, 34.52], [0.33, 10.48, 34.46], [0.26, 13.79, 34.38], [4.26, 6.83, 34.38], [-1.06, 5.25, 34.38], [-1.19, 8.18, 34.38], [-2.73, 10.46, 34.01], [-4.34, 4.99, 34.06], [0.49, 2.97, 34.01], [2.1, 8.44, 34.06], [0.57, 4.92, 33.09], [-2.81, 8.51, 33.09], [0.57, 12.11, 33.1], [3.95, 8.51, 33.09], [0.34, 8.78, 33.07], [0.8, 1.05, 33.12], [-2.58, 4.65, 33.06], [3.72, 5.19, 33.12], [-2.89, 6.57, 32.18], [-1.28, 12.04, 32.13], [0.65, 6.86, 32.18], [-0.96, 1.39, 32.13], [0.88, 10.42, 31.81], [3.64, 10.19, 31.81], [2.2, 4.59, 31.81], [-4.44, 8.84, 31.81], [3.72, 6.88, 31.73], [-1.27, 8.77, 31.67], [-0.97, 4.66, 31.67], [-5.96, 6.55, 31.73], [5.64, 6.71, 30.99], [-1.13, 6.74, 31.02], [-4.28, 7.0, 30.65], [-1.35, 2.87, 30.63], [2.04, 6.49, 30.64], [-0.9, 10.57, 30.66], [2.23, 3.15, 30.3], [2.27, 10.24, 30.27], [-2.62, 10.17, 29.6], [2.42, 8.25, 29.59], [-4.64, 5.13, 29.68], [0.32, 3.3, 29.35], [0.25, 6.67, 29.48], [-2.52, 6.85, 29.48], [-1.04, 12.41, 29.52], [5.59, 8.19, 29.54], [-2.71, 3.29, 29.14], [2.38, 5.02, 29.18], [0.47, 10.11, 29.11], [-4.68, 8.46, 29.16], [0.59, 12.03, 28.3], [3.95, 8.47, 28.09], [0.52, 5.15, 28.24], [-2.86, 8.6, 28.2], [0.23, 1.5, 28.24], [0.9, 8.28, 28.01], [4.14, 4.72, 28.2], [-3.03, 5.16, 28.31], [4.08, 6.54, 27.42], [-1.3, 5.02, 27.32], [-6.14, 6.81, 27.43], [-0.99, 8.59, 27.06], [-3.15, 10.25, 26.96], [2.22, 11.87, 26.94], [2.4, 8.98, 26.96], [-3.13, 7.08, 26.8], [-1.19, 1.49, 26.81], [-0.87, 11.78, 26.85], [0.71, 6.55, 26.81], [-1.18, 6.64, 26.23], [5.69, 6.74, 26.21], [-1.48, 10.22, 25.93], [-4.81, 6.36, 25.95], [0.37, 13.58, 24.79]], "relaxed_positions_A": [[-0.33, 4.38, 8.08], [-3.71, 9.99, 8.08], [4.12, 4.92, 7.46], [0.74, 2.27, 7.46], [-0.01, 1.17, 9.58], [3.37, 6.02, 9.58], [-2.57, 8.43, 9.68], [0.81, 5.95, 9.68], [-0.02, 4.77, 11.77], [-3.4, 9.6, 11.77], [4.19, 4.81, 11.7], [0.81, 2.37, 11.7], [0.0, 1.2, 13.8], [3.38, 5.99, 13.8], [-2.54, 8.38, 13.8], [0.84, 5.99, 13.8], [0.0, 4.79, 15.87], [-3.38, 9.58, 15.87], [4.22, 4.79, 15.87], [0.84, 2.4, 15.87], [0.0, 1.2, 17.95], [3.38, 5.99, 17.95], [-2.54, 8.38, 17.95], [0.84, 5.99, 17.95], [0.04, 4.77, 19.99], [-3.48, 9.55, 19.97], [4.12, 4.79, 20.07], [0.75, 2.35, 20.11], [-0.16, 1.08, 22.28], [3.37, 6.19, 22.11], [-2.54, 8.39, 22.06], [0.79, 5.98, 22.13], [-0.33, 4.35, 23.68], [-3.8, 10.04, 23.44], [4.21, 4.85, 24.14], [0.78, 2.3, 24.33], [-0.33, 11.57, 8.08], [3.05, 9.99, 8.08], [-2.64, 4.92, 7.46], [0.74, 9.46, 7.46], [-0.01, 8.35, 9.58], [-3.39, 6.02, 9.58], [4.19, 8.43, 9.68], [0.81, 13.13, 9.68], [-0.02, 11.95, 11.77], [3.36, 9.6, 11.77], [-2.57, 4.81, 11.7], [0.81, 9.56, 11.7], [0.0, 8.38, 13.8], [-3.38, 5.99, 13.8], [4.22, 8.38, 13.8], [0.84, 13.18, 13.8], [0.0, 11.98, 15.87], [3.38, 9.58, 15.87], [-2.54, 4.79, 15.87], [0.84, 9.58, 15.87], [0.0, 8.38, 17.95], [-3.38, 5.99, 17.95], [4.22, 8.38, 17.95], [0.84, 13.18, 17.95], [-0.13, 11.83, 19.83], [3.49, 9.51, 20.13], [-2.5, 4.76, 19.99], [0.9, 9.54, 20.0], [0.03, 8.42, 22.08], [-3.38, 5.97, 22.01], [4.09, 8.55, 22.38], [0.9, 13.28, 21.61], [-0.08, 11.95, 23.45], [2.75, 10.27, 25.36], [-2.64, 5.08, 24.29], [0.5, 9.65, 24.22], [0.76, 3.3, 46.32], [2.64, 6.83, 45.1], [-0.77, 3.44, 45.16], [2.22, 10.35, 44.81], [2.12, 2.97, 44.93], [4.21, 9.75, 44.71], [-4.52, 8.26, 44.29], [2.0, 5.23, 44.35], [0.36, 10.48, 44.27], [4.28, 6.7, 44.21], [-1.12, 5.06, 44.14], [-1.19, 7.99, 44.09], [-2.95, 10.43, 43.8], [-4.33, 4.78, 43.81], [0.51, 3.01, 43.65], [2.07, 8.39, 44.07], [0.51, 5.0, 42.85], [-2.78, 8.47, 43.13], [0.59, 11.89, 42.84], [4.04, 8.45, 42.94], [0.18, 8.71, 43.05], [0.93, 1.15, 42.81], [-2.59, 4.79, 42.8], [3.73, 5.02, 42.94], [-2.93, 6.57, 41.96], [-1.28, 11.99, 41.94], [0.68, 6.89, 41.99], [-0.96, 1.36, 41.97], [0.89, 10.39, 41.61], [3.67, 10.16, 41.73], [2.17, 4.6, 41.62], [-4.42, 8.83, 41.57], [3.74, 6.88, 41.59], [-1.29, 8.78, 41.5], [-0.99, 4.72, 41.42], [-5.96, 6.53, 41.74], [5.64, 6.68, 40.82], [-1.12, 6.8, 40.83], [-4.27, 6.98, 40.47], [-1.35, 2.86, 40.48], [2.04, 6.45, 40.48], [-0.91, 10.52, 40.47], [2.26, 3.13, 40.14], [2.26, 10.28, 40.11], [-2.58, 10.14, 39.39], [2.41, 8.26, 39.45], [-4.65, 5.17, 39.45], [0.33, 3.29, 39.39], [0.26, 6.6, 39.31], [-2.5, 6.83, 39.31], [-1.06, 12.44, 39.31], [5.57, 8.18, 39.31], [-2.73, 3.27, 38.94], [2.42, 4.98, 38.99], [0.49, 10.16, 38.94], [-4.67, 8.44, 38.99], [0.57, 12.11, 38.03], [3.95, 8.51, 38.02], [0.57, 4.92, 38.03], [-2.81, 8.51, 38.02], [0.34, 1.6, 38.0], [0.8, 8.24, 38.05], [4.18, 4.65, 38.0], [-3.04, 5.19, 38.05], [3.87, 6.57, 37.11], [-1.29, 4.85, 37.06], [-6.11, 6.86, 37.11], [-0.96, 8.58, 37.06], [0.88, 3.24, 36.74], [-3.12, 10.19, 36.74], [2.19, 11.78, 36.74], [2.32, 8.84, 36.74], [-3.05, 6.88, 36.66], [-1.27, 1.58, 36.6], [-0.97, 11.85, 36.6], [0.8, 6.54, 36.66], [-1.12, 6.72, 35.89], [5.64, 6.72, 35.94], [2.48, 6.99, 35.56], [-1.35, 10.04, 35.57], [-4.73, 6.44, 35.56], [-0.9, 3.39, 35.57], [2.26, 10.31, 35.24], [2.26, 3.12, 35.19], [-2.58, 2.95, 34.47], [-4.35, 8.26, 34.54], [2.11, 5.17, 34.54], [0.33, 10.48, 34.47], [0.26, 13.79, 34.4], [4.26, 6.83, 34.4], [-1.06, 5.25, 34.4], [-1.19, 8.18, 34.4], [-2.73, 10.46, 34.02], [-4.34, 4.98, 34.07], [0.49, 2.97, 34.02], [2.1, 8.44, 34.07], [0.57, 4.92, 33.11], [-2.81, 8.51, 33.11], [0.57, 12.11, 33.11], [3.95, 8.51, 33.11], [0.34, 8.78, 33.08], [0.8, 1.05, 33.14], [-2.58, 4.65, 33.08], [3.72, 5.19, 33.14], [-2.89, 6.57, 32.2], [-1.29, 12.04, 32.15], [0.65, 6.86, 32.2], [-0.96, 1.39, 32.15], [0.88, 10.42, 31.82], [3.64, 10.19, 31.82], [2.19, 4.59, 31.82], [-4.44, 8.84, 31.82], [3.71, 6.88, 31.75], [-1.27, 8.77, 31.68], [-0.97, 4.66, 31.68], [-5.96, 6.54, 31.75], [5.64, 6.7, 31.0], [-1.13, 6.74, 31.03], [-4.28, 7.0, 30.66], [-1.35, 2.87, 30.64], [2.04, 6.48, 30.65], [-0.9, 10.57, 30.67], [2.23, 3.14, 30.31], [2.26, 10.24, 30.28], [-2.61, 10.16, 29.61], [2.42, 8.24, 29.6], [-4.65, 5.14, 29.69], [0.32, 3.3, 29.36], [0.25, 6.66, 29.49], [-2.52, 6.86, 29.49], [-1.04, 12.41, 29.54], [5.58, 8.19, 29.55], [-2.72, 3.29, 29.15], [2.38, 5.02, 29.19], [0.46, 10.12, 29.12], [-4.68, 8.46, 29.17], [0.59, 12.03, 28.31], [3.96, 8.47, 28.1], [0.53, 5.14, 28.24], [-2.85, 8.58, 28.22], [0.23, 1.5, 28.26], [0.89, 8.27, 28.04], [4.14, 4.72, 28.21], [-3.04, 5.15, 28.32], [4.09, 6.55, 27.44], [-1.3, 5.04, 27.34], [-6.14, 6.81, 27.44], [-0.99, 8.58, 27.09], [-3.15, 10.24, 26.97], [2.21, 11.87, 26.94], [2.39, 8.98, 26.98], [-3.14, 7.09, 26.8], [-1.19, 1.5, 26.82], [-0.87, 11.77, 26.87], [0.72, 6.55, 26.81], [-1.17, 6.65, 26.24], [5.68, 6.74, 26.22], [-1.48, 10.21, 25.96], [-4.81, 6.37, 25.97], [0.36, 13.59, 24.8]], "largest_force_eV_per_A": 0.042}, "notes_on_the_results": {"warnings": ["Sc₂O₃'s bare levels, and so the dipole, are those of its partly filled plane, and may be far from a real surface's. So may the line-up, where the crystals hardly bond.", "The joined cell has rearranged, moving an atom of Cd in CdS by 1.5 Å, and another search could end elsewhere."]}, "run_times": ["structure search with the learned potential PET-MAD and D3 (232 atoms): 574 s on 16 vCPUs (AMD EPYC).", "r²SCAN+rVV10 potentials and edges of a bulk crystal in our DFT code, 2 runs (4 to 40 atoms): 5 to 10 s each on 16 vCPUs (Intel Xeon).", "HSE06 band edges of a bulk crystal in our DFT code (4 atoms): 23 s on 16 vCPUs (Intel Xeon).", "HSE06 band edges of a bulk crystal in our DFT code (40 atoms): 41 s on 60 vCPUs (AMD EPYC).", "r²SCAN+rVV10 relaxation of a slab in our DFT code, 5 runs (72 to 232 atoms): 27 to 798 s each on 16 vCPUs (AMD EPYC, Intel Xeon).", "r²SCAN+rVV10 single point of a slab in our DFT code, 5 runs (72 to 232 atoms): 21 to 184 s each on 16 vCPUs (AMD EPYC)."]}